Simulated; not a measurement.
{"film": "amorphous In–Ga–Zn oxide (In:Ga:Zn = 1:2:1)", "defect": "one added O", "series": "Added O atoms in amorphous In–Ga–Zn oxide (In:Ga:Zn = 1:2:1), from site to site", "method": "Plane-wave PAW DFT in our DFT code, at the one k-point (¼, ¼, ¼) and at the film's own fixed lattice. r²SCAN found the structures, with the middle of a smooth cutoff at 330 eV in the searches and then at 540 eV. HSE06, DD-PBE0 and HISS are single points at those structures, at 510 eV. DD-PBE0 has 1/ε∞ = 0.287 of exact exchange, by the film's calculated ε∞, and HISS is a double range-separated hybrid. An even number of electrons was relaxed without spin, and then tested for a lower magnetic state in r²SCAN, but in the hybrids only at a peroxide's saddles with a narrow gap. \"HSE06, relaxed\" is no single point, but has each structure converged again in HSE06. At each charge DFT relaxed starting structures about the site. Where a first round of those gave a form of the wanted sort, with an even number of electrons, a learned potential proposed more. The lowest form of that sort was taken, which needn't be the lowest in the cell. Where hops were searched, it then settled, step by step, into any lower minimum that it reaches with its charge kept, either over less than 0.2 eV or, if that minimum is no hop away, by a way no higher than its lowest hop. The film wasn't annealed about it. At −2 the added O is an oxide ion like the rest, and is taken to be the one that is left over when all O are matched to the perfect film's sites by the least movement. At 0 two O are bonded, as a peroxide. The first starts lay within about 3.5 Å of the chosen O, and were followed wherever they relaxed to. The charge −1, which has one hole within 4.2 Å of the added O, was searched from their forms. A single hole counts as trapped if two atoms have at least 0.45 of its spin in r²SCAN, by Hirshfeld's moments. r²SCAN tends to spread a hole, and to distort the film too little about it. It may find none where a hybrid would, and the hybrids' single points may bind one too weakly. That, or a missed form, would make the correlation energy U too low. So a hole was also relaxed in HSE06 directly, with the metals pushed back from one O near the defect, and the spin set there. It began from r²SCAN's lowest minimum, or from the form with no hole, and r²SCAN's starts may include its result. In \"HSE06, relaxed\", levels and comparisons between sites take the lower of the two forms, unless that hole went over 4.2 Å away. Where it's over 0.1 eV the lower, those comparisons leave out the other methods' values that involve this charge, as a film's means always do. They leave out those values in every method where HSE06's hole didn't stay at the defect, and r²SCAN's lies over 0.2 eV above one that spread or went elsewhere. A hop moves the defect by over 1.5 Å, or changes which anions are bonded to each other. It keeps its charge all the way, and in r²SCAN has a barrier back of at least 0.15 eV. Ways on which the charge leaves for a band weren't aimed at, and don't count. An oxide ion often moves by pushing on the next, so any O within 3 Å of it may make that move. But where the spare's own place moves no more than 1.5 Å, it's called a rearrangement, and isn't ranked among the ion's hops. A peroxide's paths were searched without spin, so a lower one on which its two holes part would be missed. A hop's barrier is r²SCAN's highest saddle over the start, with no zero-point energy or correction for images. Where it has several, those within 0.1 eV of that one were tested too, and some lower ones, as where its prefactor is large. So was every saddle at which a peroxide's bond is over 1.6 Å long, or shared with a third O, as the hybrids raise those. Its rate adds the waiting time over any of them that lengthens the wait by a quarter or more in some method. An untested one may still be the slowest. A rate is along that one way, and counts no time in any minimum but the start. A hop's end may fall further. A single hop may be undone, so these aren't the activation energies of diffusion. Climbing-image nudged elastic bands (NEBs) ran towards the likeliest neighbouring minima. A saddle was sought at each hump, and any that converged was relaxed down both sides, until saddles, or NEBs with no hump, joined the two ends, or a few rounds had run. The lowest hops found are given, with each sort of end in turn. Rates are from harmonic transition-state theory with quantum modes and no thermal expansion, times Skodje and Truhlar's tunnelling factor for a parabolic barrier. A prefactor is one saddle's rate divided by exp(−barrier/kT), so it includes the zero-point energy, which the barrier leaves out. Every method's rate has r²SCAN's prefactor, in which any other mode within 15 cm⁻¹ of zero counts as 15. The modes are the whole cell's, at the lower cutoff. Structures and charges are r²SCAN's. A way that was still unjoined after a few rounds of NEBs was dropped, unless those put it under every joined hop, in which case more were run. In, Ga and Zn count as bonded to O, F or N within 2.65, 2.35 and 2.5 Å, and to Cl within 0.35 more. Two anions are bonded within 2.1 Å, or 2.3 with Cl. A metal's count of O leaves out an added O₂. Its bond to O is broken or made if it passes that length by 0.15 Å on both sides.", "film's_making": "The film is modelled by 8 cubic, periodic and stoichiometric cells of 171 atoms, with no surface and no hydrogen of their own. A learned potential cooled each from a melt, at 10 K/ps from 1,900 to 700 K, at no pressure. r²SCAN relaxed the cells to zero pressure, though a cube keeps a shear stress of about 1 GPa, and aged them: it put a vacancy (neutral, and +2) or a proton at each O, or a hydride beside each metal atom, relaxed, undid that and relaxed again, and kept any form that was over 0.04 eV lower with no O–O or metal–metal bond. A wider search can still find lower ones. A sputtered or ALD film isn't made so, and its structure may differ.", "known_errors": "At 14 sites of seven such defects in two compositions, r²SCAN's search was repeated with about twice the starts and paths. Two, of F and Cl in an O's place, found lower starts and hadn't ended. Of the others' 14 lowest barriers, eight stayed within 0.05 eV, and six fell, by 3 to 23%, so a lower hop is often missed. Converged again in cells four times as large, in r²SCAN at the lower cutoff, 13 barriers moved by 0.06 eV (root mean square; 4% of their mean), and one of them by about 20%. Another, which moves 26 atoms, didn't converge there. At the same structures, 94 r²SCAN barriers, none of them O₂'s, differed in VASP by 0.05 eV (root mean square; 4% of their mean), and the oxide ion's by 9%. Against the RPA at the same structures, 131 barriers of F, Cl, N₂ and the oxide ion differed by 8% in r²SCAN, 4% in HSE06, 5% in DD-PBE0 and 14% in HISS (root mean squares, over their mean of 1.3 eV). But 31 of a peroxide were on average 5% under the RPA's in r²SCAN, and 28% over it in HSE06, 33% in DD-PBE0 and 55% in HISS. These defects' prefactors weren't tested, and nor was the harmonic approximation.", "lab_check": "We know of no measured barrier or rate that is surely this defect's, so these values are unchecked.", "cell": {"atoms": "In18 Ga36 Zn18 O99", "side_Å": 12.97, "film's_density_g/cm³": 5.66}, "site": "cell 4, site 139, an O that was chosen at random, apart from its cell's others", "charges": [{"charge": "−2", "start": {"it_is": "an oxide ion", "its_anions": [{"atom": "O", "its_metals_(and_how_many_O_each_has)": "Ga at 1.82 Å (4 O), Zn at 1.92 Å (4 O), Zn at 1.98 Å (4 O)", "Bader_charge_e": -1.3}]}, "other_charges'_lowest_forms,_with_electrons_at_the_conduction_edge": {"0": {"away_Å": 2.7, "over_this_start,_with_that_move_but_no_barrier_eV": {"r²SCAN": 2.73, "HSE06": 2.97, "DD-PBE0": 3.81, "HISS": 3.59, "HSE06, relaxed": 3.01}}, "−1": {"away_Å": 0.1, "over_this_start,_with_that_move_but_no_barrier_eV": {"HSE06, relaxed": 2.17}}}, "search": "47 relaxations at neighbouring places, 50 NEBs and 52 saddles, some of which may be the same", "hops": [{"hop": "the spare oxide ion moves on", "the_spare's_place_moves,_whichever_O_takes_it,_by_Å": 5.5, "saddles_on_the_way": 2, "film's_change": {"furthest_move": "O by 2.87 Å", "move_over_0.5_Å": "4 O, 1 Ga and 2 Zn", "bonds_broken": "1 In–O, 3 Ga–O and 3 Zn–O", "bonds_made": "3 In–O, 4 Ga–O and 3 Zn–O"}, "saddle": {"its_unstable_mode_moves_most": "O", "moving_O's_metals": "Ga at 1.94 Å (5 O), Zn at 1.96 Å (5 O), Zn at 1.97 Å (4 O)", "atoms_within_3.5_Å_of_the_moving_O_xyz": "O 0.00 0.00 0.00; Ga -0.74 1.79 -0.12; Zn 1.40 0.21 1.36; Zn 0.22 -0.58 -1.86; O -2.42 0.63 -0.48; O 1.29 2.22 0.31; O 0.14 1.45 -2.42; Ga -2.66 -0.63 0.87; Ga 2.25 1.46 -1.02; O 2.24 -0.09 -2.07; O -1.69 -0.98 2.40; O 2.82 -1.15 0.66; O 1.12 -0.59 3.13; O -1.03 2.98 1.30; O 0.54 -2.99 1.61", "imaginary_wavenumber_cm⁻¹": 38}, "end": {"it_is": "an oxide ion", "its_anions": [{"atom": "O", "its_metals_(and_how_many_O_each_has)": "Ga at 1.93 Å (5 O), In at 2.16 Å (6 O), In at 2.25 Å (6 O), In at 2.27 Å (6 O)", "Bader_charge_e": -1.33}]}, "end_over_the_start_eV": {"r²SCAN": 0.61, "HSE06": 0.64, "DD-PBE0": 0.64, "HISS": 0.69, "HSE06, relaxed": 0.64}, "barrier_eV": {"r²SCAN": 1.17, "HSE06": 1.27, "DD-PBE0": 1.31, "HISS": 1.51}, "barrier's_range_across_methods": {"eV": 0.33, "percent_of_their_mean": 25}, "zero-point_change_eV": -0.07, "rates": {"100 °C": {"prefactor_THz": 29.0, "log10_of_the_rate_per_second": {"r²SCAN": -2.4, "HSE06": -3.6, "DD-PBE0": -4.3, "HISS": -6.9}, "range_in_decades": 4.5}, "250 °C": {"prefactor_THz": 21.0, "log10_of_the_rate_per_second": {"r²SCAN": 2.0, "HSE06": 1.1, "DD-PBE0": 0.7, "HISS": -1.2}, "range_in_decades": 3.2}, "400 °C": {"prefactor_THz": 18.0, "log10_of_the_rate_per_second": {"r²SCAN": 4.5, "HSE06": 3.8, "DD-PBE0": 3.4, "HISS": 2.0}, "range_in_decades": 2.5}}, "notes": ["At the saddle, a run in relaxed HSE06 failed."]}, {"hop": "the spare oxide ion moves on", "the_spare's_place_moves,_whichever_O_takes_it,_by_Å": 2.12, "saddles_on_the_way": 5, "film's_change": {"furthest_move": "O by 2.12 Å", "move_over_0.5_Å": "13 O, 2 Ga and 1 Zn", "bonds_broken": "1 In–O, 5 Ga–O and 3 Zn–O", "bonds_made": "3 In–O, 5 Ga–O and 3 Zn–O"}, "saddle": {"its_unstable_mode_moves_most": "Ga", "moving_O's_metals": "Zn at 1.95 Å (4 O), Zn at 2.01 Å (4 O), Ga at 2.04 Å (5 O)", "atoms_within_3.5_Å_of_the_moving_O_xyz": "O 0.00 0.00 0.00; Zn 1.57 0.27 1.12; Zn 0.25 -0.29 -1.97; Ga -0.57 1.96 0.10; Ga -2.14 -0.45 0.89; O -2.26 1.03 -0.16; O 1.46 2.15 0.27; O -1.27 -0.79 2.48; O -0.88 1.23 -2.62; O 2.24 0.33 -2.12; O 1.01 -2.70 1.59; Ga 2.68 1.75 -1.01; O 3.21 -0.82 0.58; Ga 0.33 -1.60 2.99; O 1.67 -0.31 2.99; O -2.77 -2.12 0.21", "imaginary_wavenumber_cm⁻¹": 84}, "end": {"it_is": "an oxide ion", "its_anions": [{"atom": "O", "its_metals_(and_how_many_O_each_has)": "Ga at 1.86 Å (4 O), Zn at 1.94 Å (4 O), Zn at 2.00 Å (4 O)", "Bader_charge_e": -1.28}]}, "end_over_the_start_eV": {"r²SCAN": 1.36, "HSE06": 1.4, "DD-PBE0": 1.41, "HISS": 1.42, "HSE06, relaxed": 1.4}, "barrier_eV": {"r²SCAN": 1.6, "HSE06": 1.68, "DD-PBE0": 1.72, "HISS": 1.81, "HSE06, relaxed": 1.51}, "barrier's_range_across_methods": {"eV": 0.3, "percent_of_their_mean": 18}, "zero-point_change_eV": -0.03, "rates": {"100 °C": {"prefactor_THz": 3.2, "log10_of_the_rate_per_second": {"r²SCAN": -9.1, "HSE06": -10.2, "DD-PBE0": -10.7, "HISS": -11.9, "HSE06, relaxed": -7.8}, "range_in_decades": 4.1}, "250 °C": {"prefactor_THz": 2.8, "log10_of_the_rate_per_second": {"r²SCAN": -2.9, "HSE06": -3.8, "DD-PBE0": -4.1, "HISS": -5.0, "HSE06, relaxed": -2.1}, "range_in_decades": 2.9}, "400 °C": {"prefactor_THz": 2.7, "log10_of_the_rate_per_second": {"r²SCAN": 0.5, "HSE06": -0.2, "DD-PBE0": -0.5, "HISS": -1.1, "HSE06, relaxed": 1.1}, "range_in_decades": 2.3}}, "notes": ["Much of the cell rearranges on the way, so its barrier and prefactor may depend strongly on the cell's size."]}], "barriers_of_the_other_hops_that_were_found,_in_r²SCAN_at_the_lower_cutoff_eV": [1.65, 1.68, 1.72, 1.72, 1.78, 2.13], "notes": ["While its hops were searched, it settled 0.33 eV under the first search's lowest form, in r²SCAN, and they start from there."]}, {"charge": "0", "start": {"it_is": "a peroxide ion", "bonds": ["O–O at 1.480 Å"], "its_anions": [{"atom": "O", "its_metals_(and_how_many_O_each_has)": "Ga at 1.95 Å (5 O), In at 2.25 Å (6 O), In at 2.58 Å (7 O)", "Bader_charge_e": -0.75}, {"atom": "O", "its_metals_(and_how_many_O_each_has)": "Zn at 1.96 Å (4 O), In at 2.17 Å (7 O)", "Bader_charge_e": -0.67}]}, "other_charges'_lowest_forms,_with_electrons_at_the_conduction_edge": {"−1": {"away_Å": 2.8, "over_this_start,_with_that_move_but_no_barrier_eV": {"HSE06, relaxed": -0.84}}, "−2": {"away_Å": 2.7, "over_this_start,_with_that_move_but_no_barrier_eV": {"r²SCAN": -2.73, "HSE06": -2.97, "DD-PBE0": -3.81, "HISS": -3.59, "HSE06, relaxed": -3.01}}}, "search": "36 relaxations at neighbouring places, 16 NEBs and 17 saddles, some of which may be the same", "hops": [{"hop": "the O–O bond passes to another pair of O", "saddles_on_the_way": 1, "film's_change": {"furthest_move": "O by 2.33 Å", "move_over_0.5_Å": "3 O and 1 Ga", "bonds_broken": "1 In–O, 2 Ga–O and 1 Zn–O", "bonds_made": "2 Ga–O and 1 Zn–O"}, "saddle": {"its_unstable_mode_moves_most": "O", "bonds": ["O–O at 1.945 Å", "O–O at 2.007 Å"], "its_anions": [{"atom": "O", "its_metals_(and_how_many_O_each_has)": "Ga at 1.89 Å (4 O), Ga at 1.93 Å (4 O), Zn at 2.10 Å (4 O)", "Bader_charge_e": -1.05}, {"atom": "O", "its_metals_(and_how_many_O_each_has)": "Ga at 1.95 Å (5 O), Zn at 2.06 Å (5 O), In at 2.15 Å (6 O), In at 2.41 Å (6 O)", "Bader_charge_e": -1.1}, {"atom": "O", "its_metals_(and_how_many_O_each_has)": "Zn at 2.12 Å (5 O), In at 2.29 Å (6 O)", "Bader_charge_e": -0.64}], "moving_O's_metals": "Zn at 2.12 Å (5 O), In at 2.29 Å (6 O)", "atoms_within_3.5_Å_of_the_moving_O_xyz": "O 0.00 0.00 0.00; O 1.44 -1.25 -0.40; O -1.40 1.38 0.40; Zn -1.27 -0.24 1.68; In -1.57 0.54 -1.57; Ga 1.77 -0.97 1.45; O -0.25 -0.68 -2.68; O 0.29 -1.03 2.57; Zn 1.60 -0.28 -2.26; O 2.56 0.67 1.68; O -2.63 -1.34 -1.21; Ga -0.84 3.05 1.23; Ga 1.29 -3.08 -0.98", "imaginary_wavenumber_cm⁻¹": 308}, "end": {"it_is": "a peroxide ion", "bonds": ["O–O at 1.477 Å"], "its_anions": [{"atom": "O", "its_metals_(and_how_many_O_each_has)": "Ga at 1.85 Å (4 O)", "Bader_charge_e": -0.69}, {"atom": "O", "its_metals_(and_how_many_O_each_has)": "Ga at 1.88 Å (4 O), Zn at 2.01 Å (4 O)", "Bader_charge_e": -0.73}]}, "end_over_the_start_eV": {"r²SCAN": 0.45, "HSE06": 0.47, "DD-PBE0": 0.48, "HISS": 0.47, "HSE06, relaxed": 0.46}, "barrier_eV": {"r²SCAN": 1.18, "HSE06": 1.59, "DD-PBE0": 1.69, "HISS": 1.94, "HSE06, relaxed": 1.59}, "barrier's_range_across_methods": {"eV": 0.75, "percent_of_their_mean": 47}, "zero-point_change_eV": -0.08, "rates": {"100 °C": {"prefactor_THz": 450.0, "log10_of_the_rate_per_second": {"r²SCAN": -1.3, "HSE06": -6.9, "DD-PBE0": -8.2, "HISS": -11.5, "HSE06, relaxed": -6.8}, "range_in_decades": 10.2}, "250 °C": {"prefactor_THz": 320.0, "log10_of_the_rate_per_second": {"r²SCAN": 3.1, "HSE06": -0.9, "DD-PBE0": -1.8, "HISS": -4.1, "HSE06, relaxed": -0.8}, "range_in_decades": 7.3}, "400 °C": {"prefactor_THz": 280.0, "log10_of_the_rate_per_second": {"r²SCAN": 5.6, "HSE06": 2.5, "DD-PBE0": 1.8, "HISS": 0.0, "HSE06, relaxed": 2.5}, "range_in_decades": 5.6}}}], "barriers_of_the_other_hops_that_were_found,_in_r²SCAN_at_the_lower_cutoff_eV": [1.28, 1.6, 1.7, 1.71, 1.88, 2.17, 2.17], "notes": ["In r²SCAN, HSE06, DD-PBE0, HISS and relaxed HSE06, another charge's lowest form lies under the top of every hop that was found, so it may sooner change its charge in a film that has free electrons. Doing so in place may take more."]}], "note_on_the_runs": "A run of rough relaxations has up to four, with the time of all and the steps of the longest.", "run_times": ["rough r²SCAN relaxations of a search, in our DFT code, 22 runs (172 atoms): 289 to 1,676 s each on 4 vCPUs (AMD EPYC, AMD EPYC 9755, Intel Xeon).", "rough r²SCAN bands, with their saddles and descents, in our DFT code, 66 runs (172 atoms): 250 to 10,999 s each on 4 vCPUs (AMD EPYC, AMD EPYC 9755, Intel Xeon).", "r²SCAN saddle search and single point, in our DFT code, 3 runs (172 atoms): 428 to 629 s each on 8 vCPUs (AMD EPYC, AMD EPYC 9755, Intel Xeon).", "single points in HSE06, DD-PBE0, HISS, with the search for lower states, in our DFT code, 5 runs (172 atoms): 39 to 75 s each on one H100.", "r²SCAN relaxation and single point, in our DFT code, 3 runs (172 atoms): 202 to 396 s each on 8 vCPUs (Intel Xeon).", "HSE06 relaxation and single point, in our DFT code, 2 runs (172 atoms): 24 to 29 s each on one H100.", "the whole cell's rough r²SCAN force constants, by finite differences, in our DFT code, 6 runs (172 atoms): 180 to 243 s each on one H100.", "HSE06 saddle search and single point, in our DFT code (172 atoms): 48 s on one H100.", "single points in HSE06, DD-PBE0, HISS, with the search for lower states, in our DFT code (172 atoms): 2,259 s on 16 vCPUs (Intel Xeon).", "HSE06 saddle search and single point, in our DFT code (172 atoms): 1,007 s on 16 vCPUs (AMD EPYC).", "HSE06 relaxation and single point, in our DFT code (172 atoms): 941 s on 16 vCPUs (Intel Xeon).", "single points in r²SCAN, HSE06, DD-PBE0, HISS, with the search for lower states, in our DFT code, 2 runs (172 atoms): 41 to 48 s each on one H100."]}